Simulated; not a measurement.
{"what": "One H atom of 5 eV hits amorphous SiO₂ with 1.4 free OH per nm², along the normal, as an ion from a plasma would", "aimed_at": "point 1 of an evenly scattered sequence", "series": "Other records change one of the energy, the projectile, the angle, the aim and the surface.", "method": "Born–Oppenheimer dynamics on r²SCAN forces from plane-wave PAW DFT in VASP, at a cutoff of 400 eV, with the PAW files O_GW_new, Si_GW and H_GW, the Γ point, Gaussian smearing of 0.08 eV and no dipole correction. Our script moved the atoms by velocity Verlet, with a varying time step. The slab was relaxed in r²SCAN, to forces of 0.12 eV/Å, and starts at rest, with no thermal or zero-point motion. The H arrives as a neutral atom with 5 eV far from the surface, and stands for an ion that has been neutralised on its way in. It starts spin-polarised, and the total spin is free to change. The atoms at the slab's back are on weak springs, with friction and a mass of at least 16 daltons, so that they take up the shock as a deep solid would. Atoms over 6.8 Å to the side of the first contact have a weaker friction, which takes up what would have spread sideways, unless the projectile has touched them or they're off their sites. Spin-polarised states are tried as atoms come loose. They're also tried every 70 steps while a bond is broken. If a trial's state is lower, and the atom or group that gains the moment is loose, that gets the difference back as motion, having been pulled back by too high a state. Otherwise the difference is lost. Whatever comes clear of the slab is taken out of the cell, and its energy is corrected for the rest of its way by calculating it and the slab apart. The run ends 60 fs after the last atom had 1 eV or was on its way out, or at a limit of time or steps. It goes on for up to 510 fs after the hardest collision while a halogen, or a projectile heavier than He, is driven in and most of the energy is potential, since it may then rebound. If a bond has changed, an atom other than H is over 2 Å from its place, or the slab has gained or lost an atom, it's then relaxed with its back held, which is a sudden quench.", "surface": "The slab was cut from a glass that the learned potential PET-MAD-S 1.6 quenched from the melt, and that r²SCAN+rVV10 relaxed to zero stress. Its lower part is held, and the cut bonds there are capped with H or OH. That potential chose which silanols to condense, and annealed the top, and r²SCAN+rVV10 then chose among several forms. This is one patch of 1.5 nm² of one glass, whose sites differ from each other and from other patches'. It has strained small rings, and hollows about 5 Å deep. Its two silanols are a vicinal pair, with no hydrogen bond. One top Si is strongly flattened, and may be unusually reactive. For this impact it was repeated sideways, to 2 times the area. The cell is Si₅₈O₁₁₆H₁₆, over 290 Å², and 10.0 Å thick. Here only 38 atoms count as its back, and the rest are free.", "known_errors": "This is one trajectory, and no yield or mean. The first collision changes smoothly with the aim and the energy, but what leaves and what damage stays can change wholly with a shift of a few tenths of an Å, as a real surface's vibrations would bring. The surface is undamaged, where one under a plasma is soon disordered. The electrons stay in their ground state, so an ion's neutralisation energy and any heating of the electrons are left out. Along the part of its path that lies no more than 1 Å outside the slab, Lindhard and Scharff's formula puts the projectile's loss to them at 0.4 eV (7% of its energy), which is only a rough guide for so slow an atom, and ignores the slab's gap, which should lessen it. The usual cells' sizes and frictions were tested with the learned potential NEP89 and a ZBL repulsion, on 780 impacts of Ar at 25 to 75 eV on 13 surfaces, against cells of about 800 to 1,500 atoms, which for the amorphous ones were wider but no deeper. The projectile's fate was the same in 97%, and the energy that it kept differed by a mean 0.4% of the impact's. Where either cell lost an atom off its top, both lost as many in about 70%. The counts of broken bonds differed by 28% of their mean. This sort of impact hasn't been checked against measurements.", "depths": "Depths count down from the host's top, which is the highest atom of its own elements in the slab at rest, outside any loose molecule, and are negative above that. Bonds are judged by distance.", "first_atoms_near_the_line_of_flight_in_r²SCAN": [{"atom": "O", "depth_Å": 0.64, "off_the_line_by_Å": 0.34, "bonded_to": "2 Si", "its_shortest_bond_Å": 1.64, "Bader_charge_e": -1.59}, {"atom": "Si", "depth_Å": 1.21, "off_the_line_by_Å": 1.46, "bonded_to": "4 O", "its_shortest_bond_Å": 1.63, "Bader_charge_e": 3.21}, {"atom": "Si", "depth_Å": 1.16, "off_the_line_by_Å": 1.74, "bonded_to": "4 O", "its_shortest_bond_Å": 1.62, "Bader_charge_e": 3.22}, {"atom": "O", "depth_Å": 2.79, "off_the_line_by_Å": 1.17, "bonded_to": "2 Si", "its_shortest_bond_Å": 1.6, "Bader_charge_e": -1.62}], "outcome_in_r²SCAN": "The H is reflected, and keeps 4.00 eV (80.0% of its energy). Nothing else leaves within 80 fs. No bond is left broken or new.", "the_trajectory_in_r²SCAN": {"fs": 80, "steps": 101, "the_projectile's_greatest_depth_Å": 0.05, "its_closest_approaches_Å": {"O": 0.77, "Si": 1.85}, "what_came_clear": [{"what": "H", "through": "the top", "clear_after_fs": 19, "kinetic_energy_far_away_eV": 4.0, "degrees_from_the_normal": 72, "turned_by_degrees": 108, "cost_of_the_rest_of_its_way_when_taken_out_eV": 0.03}], "greatest_kinetic_energy_of_one_of_the_slab's_atoms_eV": {"O": {"in_the_trajectory": 0.55, "from_a_head-on_collision_of_two_free_atoms": 1.12}, "Si": {"in_the_trajectory": 0.11, "from_a_head-on_collision_of_two_free_atoms": 0.67}, "H": {"in_the_trajectory": 0.03, "from_a_head-on_collision_of_two_free_atoms": 5.0}}, "where_the_energy_is_at_the_end_eV": {"the_motion_of_all_that_left": 4.0, "the_motion_of_all_that_stayed": 0.5, "potential_energy": 0.48, "taken_up_by_friction": 0.02, "lost_in_changes_of_electronic_state": 0.0, "lost_by_the_total's_error": -0.01}, "some_steps": {"columns": ["fs", "the projectile's depth, Å", "its kinetic energy, eV", "its nearest atom, Å", "the slab's kinetic energy, eV", "the potential energy, eV"], "rows": [[0.3, -2.16, 5.02, "O 2.82", 0.0, -0.02], [2.3, -1.53, 4.96, "O 2.20", 0.0, 0.04], [4.4, -0.91, 4.5, "O 1.58", 0.0, 0.48], [6.7, -0.28, 3.32, "O 1.00", 0.02, 1.62], [8.2, 0.02, 1.04, "O 0.77", 0.22, 3.77], [9.9, 0.01, 2.82, "O 1.02", 0.67, 1.49], [12.4, -0.18, 3.83, "O 1.69", 0.79, 0.38], [14.7, -0.38, 4.04, "O 2.36", 0.69, 0.28], [17.0, -0.57, 4.04, "O 2.85", 0.56, 0.41], [19.3, -0.77, 4.03, "O 3.13", 0.49, 0.5], [60.6, null, null, null, 0.41, 0.6]]}}, "the_hardest_collision": {"about": "The step with the greatest force on the projectile, before anything had left. Its potential energy counts from the slab at rest and the projectile far away, and is a single point in each method on r²SCAN's structures.", "fs": 8.2, "depth_Å": 0.02, "nearest_atom": "O", "distance_Å": 0.77, "r²SCAN_force_eV_per_Å": 22.2, "the_projectile's_kinetic_energy_eV": 1.04, "potential_energy_eV": {"r²SCAN": 3.77, "r²SCAN+rVV10": 3.73, "PBEsol": 3.53, "RPBE": 3.88}, "the_methods'_spread": "0.35 eV, which is 7% of the impact's energy"}, "starting_structure": {"about": "36 atoms at and beneath the first contact, relaxed in r²SCAN. All places are in Cartesian Å, with x and y from the aim, and z from the host's top. The line of flight crosses x = y = 0 at z = 2.08.", "cell": [[11.864, 12.041, 0.0], [-12.232, 12.041, 0.0], [0.0, 0.0, 24.0]], "r²SCAN_gap_on_these_k-points_eV": 5.86, "atoms": ["H 4.17 0.26 0.15", "O 4.64 1.09 0.00", "O -0.26 2.53 -0.36", "H -0.20 3.49 -0.50", "O 0.34 0.05 -0.64", "O 1.33 -2.35 -0.69", "O 2.31 2.00 -0.81", "Si 3.93 2.18 -0.97", "O -1.27 -2.51 -0.99", "O -2.42 -5.01 -1.08", "Si 0.76 1.56 -1.16", "Si 0.03 -1.46 -1.21", "O 0.35 -4.40 -1.65", "Si 1.81 -3.58 -1.69", "Si -1.27 -4.01 -1.71", "O 4.24 1.94 -2.58", "O 2.66 -2.59 -2.70", "O -0.20 -1.15 -2.79", "O 0.59 1.72 -2.79", "O -1.62 -4.15 -3.35", "O -1.20 3.53 -3.41", "Si 0.19 2.83 -3.90", "Si -2.58 4.18 -3.97", "O 1.39 3.92 -3.98", "Si 2.94 -1.91 -4.14", "O 4.29 -1.02 -4.16", "O 0.57 -3.23 -4.20", "Si 0.23 -1.64 -4.25", "Si -0.39 -4.51 -4.36", "O -3.61 2.99 -4.38", "O 1.67 -0.95 -4.55", "O 2.97 -3.14 -5.19", "O -0.95 -1.48 -5.32", "O -0.01 2.28 -5.41", "O -3.10 -0.32 -6.02", "Si -2.17 -1.59 -6.37"]}, "run_times": ["r²SCAN relaxation in VASP, 2 runs (190 atoms): 3,736 to 6,048 s each on 32 vCPUs (Intel Xeon).", "single points of a free atom or molecule in VASP, in several spin states (r²SCAN) (1 atoms): 30 s on 16 vCPUs (AMD EPYC).", "a leg of a r²SCAN trajectory in VASP, 4 runs (191 atoms): 4,594 to 7,597 s each on 32 vCPUs (AMD EPYC, Intel Xeon).", "single points in VASP (r²SCAN, r²SCAN+rVV10, PBEsol, RPBE), 2 runs (190 to 191 atoms): 674 to 2,020 s each on 32 vCPUs (AMD EPYC, Intel Xeon).", "single points of a free atom or molecule in VASP, in several spin states (r²SCAN, r²SCAN+rVV10, PBEsol, RPBE) (1 atoms): 65 s on 16 vCPUs (AMD EPYC).", "r²SCAN single point in VASP, with Bader's charges by critic2 (190 atoms): 335 s on 32 vCPUs (AMD EPYC).", "single points in VASP, with no result as it ran out of memory: 614 s on 32 vCPUs (AMD EPYC).", "single points in VASP (r²SCAN, HSE06) (191 atoms): 383 s on 60 vCPUs (Intel Xeon).", "single points in VASP (r²SCAN, HSE06) (190 atoms): 2,367 s on 32 vCPUs (AMD EPYC).", "single points of a free atom or molecule in VASP, in several spin states (r²SCAN, HSE06) (1 atoms): 119 s on 16 vCPUs (AMD EPYC)."]}